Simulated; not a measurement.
{"formula": "RbRe2O2F9", "space_group": "P2/c", "property": "magnetic ground state among collinear orders", "method": {"name": "r²SCAN+rVV10", "program": "dft", "known_error": "On insulators without a U in our tests, it told rightly whether a magnet has a net moment or is an antiferromagnet in 124 of 135, missed measured ordered moments by 0.4 μB on average, and gave an order to 9 of 22 that really have none. Its competing phases and elements may have used any of our builds. Put on one zero, their energies agreed within 0.13 meV per atom in nine of ten, but about one magnetic run in fifty ended in another state."}, "notes": ["The moments are spins alone, and a site's is that within a sphere whose radius is about 0.4 of its atom's shortest bond. That holds only a third to three quarters of a 4d or 5d ion's spin.", "A label such as F2 counts that element's sites, in the structure's order.", "The values with spin–orbit coupling rest on a further run, with no atom moved and the spins started along c. All the others leave it out.", "Without a U, the gap in r²SCAN+rVV10 of a compound with moments on an open d shell can be several times too narrow.", "With spin–orbit coupling a gap in r²SCAN+rVV10 is usually too narrow, so it needn't be nearer the real one than the gap without.", "The magnetic orders were compared without spin–orbit coupling, which is strong on Re, and can change which is lowest."], "caution": "Some of these results are doubtful; see the notes after them.", "structure": {"cell": {"a": 5.69, "b": 5.08, "c": 14.505, "beta": 106.96}, "sites": [["Rb", "2e", 0, 0.1691, 0.25], ["Re", "4g", 0.3558, 0.2553, 0.6058], ["O", "4g", 0.2414, 0.3802, 0.4965], ["F", "2f", 0.5, 0.8975, 0.25], ["F", "4g", 0.1147, 0.3634, 0.6633], ["F", "4g", 0.2009, 0.0754, 0.0908], ["F", "4g", 0.3597, 0.0875, 0.9051], ["F", "4g", 0.4427, 0.4634, 0.3353]], "relaxed_in": "r²SCAN+rVV10", "starting_structure": "a guess, made by putting other elements into another crystal's structure, and relaxing or resizing it with learned potentials"}, "values": {"magnetic_order": "ferrimagnetic", "kind_of_order_is_decided_in_this_method": false, "net_moment_μB_per_formula_unit": 1.0, "magnetisation_T": 0.058, "site_moments_μB": {"Re": [0.35, -0.35], "O": [0.06, -0.06], "F2": [0.05, -0.05], "F3": [0.05, -0.05], "F4": [0.05, -0.06], "F5": [0.06, -0.06]}, "with_spin_orbit": {"sizes_of_spin_moments_μB": {"Re": 0.34}, "net_spin_moment_μB_per_formula_unit": 0.98}, "without_it_on_the_same_k_points": {"sizes_of_spin_moments_μB": {"Re": 0.35}, "net_spin_moment_μB_per_formula_unit": 1.0}, "list_of_orders": [{"order": "spins opposed in none of the Re–Re pairs at 4.02 Å, all at 4.61 Å, all at 4.67 Å and none at 4.97 Å", "energy_meV_per_magnetic_atom": -0.6}, {"order": "spins opposed in all of the Re–Re pairs at 4.02 Å, all at 4.61 Å, all at 4.67 Å and none at 4.97 Å", "energy_meV_per_magnetic_atom": -0.5}, {"order": "spins opposed in none of the Re–Re pairs at 4.02 Å, none at 4.61 Å, all at 4.67 Å and all at 4.97 Å", "energy_meV_per_magnetic_atom": -0.4}, {"order": "spins opposed in all of the Re–Re pairs at 4.02 Å, none at 4.61 Å, all at 4.67 Å and all at 4.97 Å", "energy_meV_per_magnetic_atom": -0.4}, {"order": "the ground state's order (spins opposed in half of the Re–Re pairs at 4.02 Å, half at 4.61 Å, half at 4.67 Å and half at 4.97 Å)", "energy_meV_per_magnetic_atom": -0.2}, {"order": "parallel spins", "energy_meV_per_magnetic_atom": 0}]}, "ground_state": {"method": "r²SCAN+rVV10", "program": "dft", "energy_above_hull_meV_per_atom": 0}, "notes_on_the_results": {"notes": ["By their coarse meshes of k-points, the list's energies can be several meV off.", "The lowest orders that were compared lie within 1 meV per magnetic atom of each other, so in this method the crystal would order only below about 10 K, if at all, unless other pairs of spins couple more strongly.", "The magnetic order is undecided, since the lowest states are too close to rank with confidence. One of them has opposed spins and no net moment, and the values are for another. Spins are opposed in half of the Re–Re pairs at 4.02 Å and in half at 4.61 Å.", "No state is clearly lower than this one, of those found from 18 collinear starts. The list's distances and energies, per Re, are from rougher runs with fewer k-points, on the structure relaxed from parallel spins. With the full k-points, and relaxed only where that promised a gain, this state lies 0.2 meV per Re below parallel spins. Relaxing this order promised next to no gain, so its structure is the one to which the parallel start relaxed. The gap depends on the order: in r²SCAN+rVV10 and on the same k-points, another state, with opposed spins and no net moment, has a gap that is 0.05 eV wider. In the rougher runs, an opposed order at −0.1 meV per Re has a gap in r²SCAN+rVV10 that is 0.13 eV wider than parallel spins'. The list leaves out further states, from −0.3 up."]}}